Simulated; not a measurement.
{"material": "P2₁3 CoSi(100) on Pnnm FeAs₂(101)", "family": "metals on semiconductors and insulators", "design": {"substrate": "FeAs2", "film": "CoSi", "fit": 1}, "method": "One abrupt interface between two stoichiometric slabs in vacuum, at 0 K, with the film strained to the substrate. Indices are on the axes of each space group's standard setting. Each crystal was relaxed beforehand in r²SCAN+rVV10 in VASP. The learned potential PET-MAD ranked its faces and endings, and with D3 chose the arrangement, and but for magnetic metals and some other magnets set the film's thinning and inner displacements and each slab's far face, which DFT holds as they are. r²SCAN+rVV10 in our DFT code (PAW, 480 eV, dipole correction) relaxed up to 6 Å on each side of the interface, and the same atoms of each slab alone, for up to three pairs of endings. The values are those of the pair with the highest work of separation less the cost of its two cuts, which is the potential's less what the bare slabs gain in DFT. Band edges are those of the unstrained bulk crystals in HSE06, plus any spin–orbit shift from r²SCAN in VASP, lined up by the atoms' potentials in each slab's middle, and followed to the interface along any field there.", "check_against_measurements": {"summary": "The barriers were compared with published measurements on 249 pairs, whatever face was measured and with a pair's two barriers related by its measured gap, and were 0.45 eV off for electrons and 0.53 for holes (root mean square), with the largest misses on wide gaps. Their differences between two substrates under one metal beat predicting none, though for electrons only narrowly without the gaps of over 5 eV, but those between two metals on one substrate didn't: they were 0.44 eV off against 0.38, though 70% of those measured at 0.2 eV or more had the right sign. The works were compared with those of 62 pairs, mostly from liquid drops on ceramics or glass and then raised by 28% (the median by which the solid metals' calculated surface energies exceed their liquids' measured surface tensions), and were 0.76 J/m² too high on average, most of all on nitrides, SiC and diamond, and their differences were worse than predicting none (1.04 against 0.54 J/m²). The dipole is unchecked. Where two metals' barriers were calculated to differ by 0.65 eV or more, the measured difference was typically a third of that, so a ranking of metals is the calculation's, and may not hold in real contacts. The 25 electron barriers that were calculated at 0.6 eV or less, with 1.5 eV or more for holes, were 0.5 eV too low on average. About a fifth of the library was added after this comparison: most of its magnets, ordered alloys and semimetals, every crystal of over 24 atoms, and those with Pr, Nd or a noble gas. Eleven electron barriers with those metals, seven of them Cr's, were then 0.77 eV off, or 0.43 without Cr on BN, which was 2.2 eV too low. Three more were stopped unfinished.", "properties": {"electron barrier": {"bar": "missed, with an error in a change of substrate of 0.63 eV, against a bar of 0.40 and 1.31 for predicting no change", "least_change_taken_as_resolved": "0.65 eV"}, "hole barrier": {"bar": "missed, with an error in a change of substrate of 0.80 eV, against a bar of 0.40 and 1.71 for predicting no change", "least_change_taken_as_resolved": "0.8 eV"}}, "failed": {"a barrier's change between two metals on one substrate": "an error of 0.44 eV, against a bar of 0.40 and 0.38 for predicting no change", "work of separation": "an error in a change of 1.04 J/m², against a bar of 0.45 and 0.54 for predicting no change"}}, "known_limit": "Against measurements of liquid metals on crystals with a gap, this method's works of separation did worse than predicting no change. They are those of ideal, clean faces, and can be many times the measured ones, above all on diamond, SiC and nitrides.", "warnings": ["FeAs₂ is taken to have no magnetic order, and so has no spin here, whether or not r²SCAN would give it a moment.", "Nothing tests how far the two crystals would react in time, or whether this interface could be grown. Other faces, endings or oxygen contents can give very different values."], "caution": "Some of these results are doubtful; see the notes after them.", "substrate": {"formula": "FeAs2", "space_group": "Pnnm", "lattice_lengths_A": [5.241, 5.952, 2.864], "face": "(101)", "cells_in_the_ending": 1, "outer_planes_before_relaxing": "As₂, Fe₂ at 0.4 Å, As₂ at 0.9 Å, As₂ at 2.5 Å", "on_the_relaxed_bare_face": "each element's outermost atom lies at a depth of 0.0 Å for As and 0.5 Å for Fe", "hse06_gap_eV": 1.32, "r2scan_rvv10_gap_without_spin_orbit_coupling_eV": 0.52, "spin_orbit_coupling_included": true, "bare_ionisation_energy_eV": 5.39, "bare_electron_affinity_eV": 4.07}, "film": {"formula": "CoSi", "space_group": "P2_13", "lattice_lengths_A": [4.376, 4.376, 4.376], "face": "(100)", "cells_in_the_ending": 1, "outer_planes_before_relaxing": "CoSi, CoSi at 0.9 Å, CoSi at 2.2 Å", "on_the_relaxed_bare_face": "each element's outermost atom lies at a depth of 0.0 Å for Si and 0.0 Å for Co", "note": "The lattice lengths are the unstrained crystal's, and the bare levels the strained film's.", "bare_work_function_eV": 4.62}, "fit": "2 cells of CoSi(100) on 1 of FeAs₂(101), with [01-1] along [010], in 35.5 Å² and 102 atoms; the film is strained by −3.5% and −3.8% in the plane and +3.5% along its normal", "values": {"electron_barrier_eV": 0.88, "hole_barrier_eV": 0.44, "work_of_separation_J_per_m2": 3.0, "shortest_distance_across_A": 2.27, "interface_dipole_eV": -0.33}, "standard_errors": {}, "definitions": {"electron_barrier_eV": "The substrate's conduction edge less the Fermi level.", "hole_barrier_eV": "The Fermi level less the substrate's valence edge.", "work_of_separation_J_per_m2": "The energy to part the interface into two relaxed slabs, with the film still strained.", "shortest_distance_across_A": "The shortest distance between an atom of the substrate and one of the film.", "interface_dipole_eV": "How far joining raises the film's levels against the substrate's, from where a common vacuum level puts them."}, "search": ["the learned potential PET-MAD, with D3's dispersion, relaxed 32 placings, and has a work of separation of 3.06 J/m² for this one", "FeAs₂ ends, before relaxing and in one cell of its face, in As₂, Fe₂ at 0.4 Å, As₂ at 0.9 Å, As₂ at 2.5 Å", "CoSi ends, before relaxing and in one cell of its face, in CoSi, CoSi at 0.9 Å, CoSi at 2.2 Å", "CoSi is chiral, and the search may have laid it in either hand"], "other_endings": [], "bonding": "shortest distance across 2.27 Å (Co–As, the film's atom first); contacts within 1.17 times their covalent radii and 0.7 Å of both atoms' shortest: Co–As 5.6 per nm² at 2.27–2.35 Å, Si–Fe 5.6 per nm² at 2.35–2.42 Å, Si–As 2.8 per nm² at 2.51 Å, Co–Fe 5.6 per nm² at 2.68–2.73 Å", "structure": {"cell_A": [[5.952, 0.0, 0.0], [0.0, 5.972, 0.0], [0.0, 0.0, 48.0]], "symbols": "As As Fe Fe As As As As Fe Fe As As As As Fe Fe As As As As Fe Fe As As As As Fe Fe As As As As Fe Fe As As As As Fe Fe As As As As Fe Fe As As As As Fe Fe As As Co Si Si Co Co Si Si Co Co Si Si Co Co Si Si Co Co Si Si Co Co Si Si Co Co Si Si Co Co Si Si Co Co Si Si Co Co Si Si Co Co Si Si Co Co Si Si Co", "substrate_atoms": 54, "positions_from_the_learned_potential_A": [[2.11, 4.21, 6.6], [0.87, 1.22, 6.6], [0.06, 5.09, 7.02], [2.92, 2.1, 7.03], [3.81, 5.94, 7.17], [5.12, 2.96, 7.17], [2.16, 2.83, 9.04], [0.82, 5.81, 9.04], [5.94, 3.64, 9.47], [2.99, 0.65, 9.47], [3.81, 4.5, 9.88], [5.12, 1.51, 9.88], [2.16, 1.44, 11.51], [0.82, 4.43, 11.51], [0.0, 2.27, 11.96], [2.98, 5.25, 11.96], [3.79, 3.09, 12.41], [5.13, 0.1, 12.41], [2.16, 0.07, 14.03], [0.82, 3.06, 14.03], [0.0, 0.89, 14.48], [2.98, 3.88, 14.48], [3.79, 1.71, 14.92], [5.13, 4.7, 14.92], [2.16, 4.67, 16.54], [0.82, 1.68, 16.54], [0.0, 5.49, 16.99], [2.98, 2.51, 16.99], [3.79, 0.34, 17.44], [5.13, 3.33, 17.44], [2.16, 3.3, 19.05], [0.82, 0.31, 19.05], [0.0, 4.12, 19.5], [2.98, 1.13, 19.5], [3.79, 4.94, 19.95], [5.13, 1.95, 19.95], [2.16, 1.92, 21.57], [0.82, 4.91, 21.57], [0.0, 2.75, 22.01], [2.98, 5.73, 22.01], [3.79, 3.57, 22.46], [5.13, 0.58, 22.46], [2.16, 0.55, 24.08], [0.81, 3.53, 24.09], [0.01, 1.38, 24.51], [2.97, 4.37, 24.52], [3.8, 2.21, 24.95], [5.13, 5.19, 24.96], [2.11, 5.09, 26.64], [0.84, 2.11, 26.65], [5.92, 0.0, 27.0], [3.01, 2.99, 27.02], [3.74, 0.81, 27.33], [5.18, 3.81, 27.43], [4.04, 3.85, 41.33], [3.13, 5.91, 41.4], [5.56, 5.3, 40.68], [1.67, 4.43, 40.44], [3.8, 5.34, 39.15], [1.68, 0.29, 39.17], [2.26, 3.84, 38.31], [3.17, 1.71, 38.24], [4.05, 3.83, 36.95], [3.19, 5.89, 36.9], [5.58, 5.31, 36.08], [1.7, 4.46, 36.02], [3.81, 5.33, 34.7], [1.68, 0.28, 34.65], [2.26, 3.85, 33.82], [3.18, 1.72, 33.77], [4.05, 3.83, 32.49], [3.19, 5.9, 32.41], [5.61, 5.32, 31.55], [1.7, 4.46, 31.54], [3.78, 5.31, 30.32], [1.7, 0.25, 30.04], [2.32, 3.77, 29.15], [3.25, 1.68, 29.37], [1.07, 0.86, 41.33], [0.15, 2.93, 41.4], [2.58, 2.32, 40.68], [4.64, 1.44, 40.44], [0.82, 2.35, 39.15], [4.66, 3.27, 39.17], [5.24, 0.85, 38.31], [0.2, 4.7, 38.24], [1.07, 0.84, 36.95], [0.21, 2.9, 36.9], [2.61, 2.33, 36.08], [4.67, 1.47, 36.02], [0.83, 2.35, 34.7], [4.66, 3.26, 34.65], [5.23, 0.86, 33.82], [0.2, 4.7, 33.77], [1.07, 0.84, 32.49], [0.22, 2.92, 32.4], [2.63, 2.34, 31.56], [4.69, 1.47, 31.55], [0.83, 2.32, 30.3], [4.65, 3.25, 30.12], [5.37, 0.79, 29.24], [0.22, 4.65, 29.36]], "relaxed_positions_A": [[2.11, 4.21, 6.6], [0.87, 1.22, 6.6], [0.06, 5.09, 7.02], [2.92, 2.1, 7.03], [3.81, 5.94, 7.17], [5.12, 2.96, 7.17], [2.16, 2.83, 9.04], [0.82, 5.81, 9.04], [5.94, 3.64, 9.47], [2.99, 0.65, 9.47], [3.81, 4.5, 9.88], [5.12, 1.51, 9.88], [2.16, 1.44, 11.51], [0.82, 4.43, 11.51], [0.0, 2.27, 11.96], [2.98, 5.25, 11.96], [3.79, 3.09, 12.41], [5.13, 0.1, 12.41], [2.16, 0.07, 14.03], [0.82, 3.06, 14.03], [0.0, 0.89, 14.48], [2.98, 3.88, 14.48], [3.79, 1.71, 14.92], [5.13, 4.7, 14.92], [2.16, 4.67, 16.54], [0.82, 1.68, 16.54], [0.0, 5.49, 16.99], [2.98, 2.51, 16.99], [3.79, 0.34, 17.44], [5.13, 3.33, 17.44], [2.16, 3.3, 19.05], [0.82, 0.31, 19.05], [0.0, 4.12, 19.5], [2.98, 1.13, 19.5], [3.79, 4.94, 19.95], [5.13, 1.95, 19.95], [2.16, 1.92, 21.57], [0.82, 4.91, 21.57], [0.0, 2.75, 22.01], [2.98, 5.73, 22.01], [3.79, 3.57, 22.46], [5.13, 0.58, 22.46], [2.16, 0.54, 24.08], [0.82, 3.52, 24.09], [0.01, 1.37, 24.52], [2.97, 4.36, 24.53], [3.81, 2.2, 24.94], [5.13, 5.18, 24.95], [2.1, 5.05, 26.64], [0.85, 2.08, 26.66], [5.92, -0.02, 27.0], [3.02, 2.97, 27.04], [3.74, 0.79, 27.32], [5.2, 3.79, 27.43], [4.01, 3.89, 41.39], [3.1, 5.95, 41.47], [5.53, 5.34, 40.75], [1.64, 4.46, 40.5], [3.77, 5.37, 39.21], [1.65, 0.33, 39.23], [2.24, 3.88, 38.38], [3.15, 1.75, 38.3], [4.02, 3.86, 37.01], [3.16, 5.93, 36.96], [5.56, 5.35, 36.14], [1.67, 4.5, 36.08], [3.78, 5.37, 34.76], [1.65, 0.31, 34.71], [2.23, 3.88, 33.87], [3.15, 1.76, 33.81], [4.01, 3.86, 32.51], [3.16, 5.93, 32.44], [5.6, 5.34, 31.58], [1.69, 4.48, 31.54], [3.78, 5.33, 30.32], [1.7, 0.27, 30.07], [2.33, 3.76, 29.15], [3.27, 1.67, 29.36], [1.04, 0.9, 41.39], [0.12, 2.97, 41.47], [2.56, 2.35, 40.75], [4.62, 1.48, 40.5], [0.79, 2.39, 39.21], [4.63, 3.31, 39.23], [5.21, 0.89, 38.38], [0.17, 4.74, 38.3], [1.04, 0.88, 37.01], [0.19, 2.94, 36.96], [2.58, 2.37, 36.14], [4.64, 1.51, 36.08], [0.8, 2.39, 34.76], [4.63, 3.3, 34.71], [5.21, 0.9, 33.87], [0.17, 4.74, 33.81], [1.04, 0.87, 32.51], [0.19, 2.94, 32.44], [2.62, 2.35, 31.58], [4.67, 1.49, 31.55], [0.82, 2.34, 30.3], [4.63, 3.27, 30.12], [5.38, 0.78, 29.23], [0.24, 4.64, 29.38]], "largest_force_eV_per_A": 0.017}, "notes_on_the_results": {"warnings": ["Alone, the slab of FeAs₂ has states deep in its gap, as a face that isn't fully reconstructed does. Its bare levels, the dipole and the work may therefore be far from a real surface's, and so may the line-up where the crystals hardly bond."]}, "run_times": ["structure search with the learned potential PET-MAD and D3 (102 atoms): 133 s on 16 vCPUs (AMD EPYC).", "r²SCAN+rVV10 potentials and edges of a bulk crystal in our DFT code (6 atoms): 11 s on 16 vCPUs (AMD EPYC).", "HSE06 band edges of a bulk crystal in our DFT code (6 atoms): 8 s on 16 vCPUs (AMD EPYC).", "r²SCAN+rVV10 relaxation of a slab in our DFT code, 3 runs (48 to 102 atoms): 107 to 519 s each on 16 vCPUs (Intel Xeon).", "r²SCAN+rVV10 single point of a slab in our DFT code, 3 runs (48 to 102 atoms): 35 to 248 s each on 16 vCPUs (AMD EPYC, Intel Xeon)."]}